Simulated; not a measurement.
{"formula": "Fr2TlCuBr6", "space_group": "Fm-3m", "property": "orbital make-up of the electronic states", "method": {"name": "r²SCAN+rVV10, with Löwdin's projections of the states", "program": "our DFT code", "known_error": "In our tests on 61 crystals, our DFT code and VASP agreed within 0.05 eV on a centre and 1 point on a share nine times in ten, but another choice of orbitals often changes a share by 10 to 60% of itself, and typically moves a centre by 0.1 eV, or by 0.3 for an early metal's d and 0.7 for a metal's p."}, "notes": ["Our DFT code projects the states on free atoms' orbitals, made orthogonal by Löwdin's method, and our own script averages over energy, so counts and shares are approximate.", "A shell's centre is the mean energy of the middle 80% of its filled states, over all its element's atoms, and its marks are the means around their 10% and 90% points. Its count includes its share of the bonds, so a formally empty shell has one too.", "Energies are from the Fermi level, and states are counted down to −12 eV, or −17 for Tl 6s, Tl 6p and Br 4p. A shell may have gaps between its marks, so its centre is a mean and needn't be a level. Weight in a distant band can pull a mark far out, and the centre too.", "Densities of states are of both spins, and are converged to about 5%, except beside narrow peaks and in dips. Those at the Fermi level are averaged over about 0.1 eV, so beside a steep edge they take in its tail.", "The empty d shell of Fr isn't projected on, though those of Ca, Sr and Ba are. So the other atoms' figures take in part of that weight, and can read up to about a fifth higher than they would beside one of those three.", "The rest of the states lies in shells that aren't named, such as most elements' outer s, or in no orbital, as between the atoms. Most metals' empty p shells aren't projected on, so their neighbours' counts and shares take in part of that weight.", "These states are calculated without spin–orbit coupling, which would split Br 4p and Tl 6p.", "The remaining notes are on the crystal's structure and ground state.", "Nearly all the compounds of Fr from which the hull is built are copies of like elements' compounds, so a missing competing phase is likelier than usual.", "r²SCAN+rVV10 puts Cu's and Ag's filled d levels too high, so such a compound's gap is typically 1 to 2 eV too narrow, and can close."], "structure": {"cell": {"a": 10.873}, "sites": [["Fr", "8c", 0.25, 0.25, 0.25], ["Tl", "4a", 0, 0, 0], ["Cu", "4b", 0.5, 0.5, 0.5], ["Br", "24e", 0.2621, 0, 0]], "relaxed_in": "r²SCAN+rVV10", "starting_structure": "a guess, made by putting other elements into another crystal's structure, with its cell estimated from like compounds, by learned potentials and a fit to DFT's volumes"}, "values": {"filled_shells": {"Tl 6s": {"electrons_per_atom": 1.4, "centre_eV": -5.41, "lower_mark_eV": -8.8, "upper_mark_eV": -1.2}, "Tl 6p": {"electrons_per_atom": 1.3, "centre_eV": null, "lower_mark_eV": null, "upper_mark_eV": -1.3}, "Cu 3d": {"electrons_per_atom": 9.6, "centre_eV": -1.78, "lower_mark_eV": -3.1, "upper_mark_eV": -0.7}, "Br 4p": {"electrons_per_atom": 5.5, "centre_eV": -2.12, "lower_mark_eV": -4.3, "upper_mark_eV": -1.0}}, "states_at_the_fermi_level_per_eV_per_atom": 0.3, "mean_states_per_eV_per_atom_in_ranges_from_the_fermi_level": {"−1.5 to 0 eV": 1.14, "−0.3 to 0 eV": 0.38, "0 to 0.3 eV": 0.13, "0 to 1.5 eV": 0.13}, "shares_at_the_fermi_level_percent": {"Br 4p": 52, "Cu 3d": 40, "Tl 6s": 3, "Tl 6p": 1, "the rest": 4}, "states_at_the_fermi_level_per_eV_per_atom_of_its_element": {"Tl 6s": 0.1, "Tl 6p": 0.039, "Cu 3d": 1.19, "Br 4p": 0.26}}, "ground_state": {"method": "r²SCAN+rVV10", "program": "our DFT code", "energy_above_hull_meV_per_atom": 0, "magnetic_order": "none"}, "notes_on_the_results": {"notes": ["Part of Tl 6p lies far down, among the s bands, which pull its lower mark down to −14.5 eV, and can pull its centre too, which comes out at −6.55 eV, so neither is given as a value.", "Within 1.5 eV of the Fermi level the density of states, per eV and atom and averaged over about 0.1 eV, is highest (3.27) at −1.20 eV. It stays above half of that from −1.68 to −1.07 eV, which reaches beyond those 1.5 eV. Within 1.5 eV of the Fermi level it is lowest (0.082) at +0.25 eV."]}, "run_times": {"this_property": ["Our DFT code, r²SCAN+rVV10 single point with density of states (10 atoms, 6×6×6 k-mesh, 11×11×11 k-mesh for the density of states): 22 s on 16 vCPUs (Intel Xeon)."]}}